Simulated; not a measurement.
{"subject": "Diffusion of the Si interstitial along the (111) twin boundary of NiSi (MnP type)", "series": ["Interstitials diffusing along the (111) twin boundary of NiSi (MnP type), in which the moving element changes", "Diffusion of the Si interstitial along grain boundaries of NiSi (MnP type), in which the boundary changes"], "method": "Plane-wave PAW r²SCAN, at a cutoff of 480 eV, with no spin–orbit coupling, zero-point energy, tunnelling or entropy. The periodic cell has 240 sites and one defect, 10.1 Å from its images. Its size is fixed, as are the atoms at its second boundary, 12.7 Å away. The perfect crystal's cell has 96 sites, and meshes that are about as dense. A learned potential proposed the defect's forms and the hops between them, some of several atoms at once, within about 4.5 Å of the boundary. An optimiser of ours then relaxed on r²SCAN's forces the forms that might be lowest, and the forms and saddles of the lowest routes, aiming at 0.03 eV/Å, on 4 k-points and with a Gaussian smearing of 0.25 eV. Those runs had no spin. Hops in which atoms pass from site to site in a ring round the cell, or that take an antisite about half its width from the rest of the defect, were left out. Each relaxed hop was traced from end to end, in steps that move no atom by more than about 1 Å, so a short one may have no points but its ends and its top. No frequencies were calculated. Each energy is a single point on 21 k-points, with a search for lower electronic states, extrapolated from a smearing of 0.15 eV. There the program solves a few k-points and interpolates to the rest, and the search's trials take a coarser mesh. The other methods are such single points on r²SCAN's deciding structures, on 21 k-points, scaled to their own volume of NiSi: PBEsol (360 eV, lengths × 0.9978) and RPBE (360 eV, lengths × 1.0162). Lengths, charges and moments are r²SCAN's. A route is a chain of hops that carries the defect on without end, at least partly along the named direction, and its migration barrier is its highest point over that defect's lowest form. Forms with Si on the other element's site, beside an extra atom of that, were sought too, and a barrier counts from one if it's lowest. Hops to them weren't sought systematically, though any that turned up count, and that atom wasn't followed away. The clean boundary has the crystal's composition, and a strongly bound defect may mean that a real one doesn't. Each migration barrier counts from the lowest state in its own cell, so where the boundary binds the mover it can have a higher one than the crystal and still carry more.", "known_errors": "In random cases without a gap, a second search, twice as hard and on another potential, changed the easiest direction's value by 0.03 eV on average (2% of the mean value), and by over 0.1 eV in 4 of 32, and the other direction's by 0.02 eV on average (1% of the mean value), and by over 0.1 eV in 3 of 32. In tests, mostly of metals' grain boundaries, a new search in a cell of about twice the area changed the easiest direction's value by 0.15 eV on average (8% of the mean value), and by over 0.1 eV in 7 of 12, and the other direction's by 0.13 eV on average (6% of the mean value), and by over 0.1 eV in 3 of 11. One ordered boundary or interface at 0 K isn't a real one, which is more disordered and has many routes.", "lab_check": "Too few measurements could be compared to pass or fail our migration barriers in conducting compounds. The mean error of r²SCAN was 1.56 eV for 3 loosely measured activation energies of guests in films of TiN (205% of their size, with all of ours too high). Such measurements disagree widely, and a film may have open gaps between its grains.", "clean_boundary": {"method": "r²SCAN", "crystal": "MnP type", "disorientation_deg": 83.43, "energy_J_m2": 0.748, "excess_volume_A": 0.21, "work_of_separation_J_m2": 3.09, "roomiest_hole_radius_A": 2.15, "roomiest_hole_radius_in_the_bulk_A": 1.93, "repeat_in_coincidence_cells": 1, "found_by": "A search of 1,863 trials on interatomic potentials, ranked by the learned PET-MAD, varied the grains' slide, the boundary's number of atoms and its repeat, at the crystal's composition. r²SCAN relaxed the lowest candidates, and this is the lowest of those that ended soundly, or the simplest that ties with it.", "parted_faces": "That work of separation is to the faces that its cut leaves. "}, "doubts": ["Some of these results are doubtful; see the notes after them."], "in_the_perfect_crystal": [{"defect": "the Si interstitial", "searched": {"PET-MAD": {"starts": 164, "forms": 5, "paths": 596}, "r²SCAN": {"forms": 6, "paths": 1, "further_tops_looked_at": 4}}, "forms": [{"form": "A", "antisites": ["Si on Ni"], "atoms_between_sites": ["Ni"], "Si_atom_farthest_off_a_site": {"neighbours_A": {"Ni": [2.18, 2.42, 2.61], "Si": [2.29, 2.3, 2.4, 2.46, 2.77, 2.77]}, "next_atom_beyond_those_A": 3.16, "Voronoi_volume_A3": 12.1, "from_the_nearest_Si_site_A": 2.08, "Bader_charge_e": 0.25}, "host_atoms_well_off_their_sites": 2, "over_the_lowest_form_eV": {"r²SCAN": 0.0}}, {"form": "B", "antisites": ["Si on Ni"], "atoms_between_sites": ["Ni"], "Si_atom_farthest_off_a_site": {"neighbours_A": {"Ni": [2.23, 2.55, 2.57, 2.7], "Si": [2.31, 2.37, 2.48, 2.6, 2.79, 2.82]}, "next_atom_beyond_those_A": 2.91, "Voronoi_volume_A3": 12.7, "from_the_nearest_Si_site_A": 2.12, "Bader_charge_e": 0.37}, "host_atoms_well_off_their_sites": 2, "over_the_lowest_form_eV": {"r²SCAN": 0.26}}, {"form": "C", "antisites": ["Si on Ni"], "atoms_between_sites": ["Ni"], "Si_atom_farthest_off_a_site": {"neighbours_A": {"Ni": [2.26, 2.47, 2.67, 2.82], "Si": [2.31, 2.46, 2.49, 2.54, 2.61, 2.64]}, "next_atom_beyond_those_A": 3.13, "Voronoi_volume_A3": 12.7, "from_the_nearest_Si_site_A": 2.13, "Bader_charge_e": 0.23}, "host_atoms_well_off_their_sites": 2, "over_the_lowest_form_eV": {"r²SCAN": 0.39}}, {"form": "D", "atoms_between_sites": ["Si"], "Si_atom_farthest_off_a_site": {"neighbours_A": {"Ni": [2.23, 2.3, 2.31, 2.34, 2.34, 2.38], "Si": [2.27, 2.27, 2.28, 2.28]}, "next_atom_beyond_those_A": 3.26, "Voronoi_volume_A3": 9.2, "from_the_nearest_Si_site_A": 1.91, "Bader_charge_e": 0.21}, "host_atoms_well_off_their_sites": 1, "over_the_lowest_form_eV": {"r²SCAN": 0.69}}], "main_hops": [{"hop": 1, "between_forms": ["D", "D"], "atoms_that_move_A": [["Si", 1.8], ["Si", 1.73]], "Si_at_the_top": {"neighbours_A": {"Ni": [2.14, 2.18, 2.28, 2.32], "Si": [2.23, 2.3]}, "next_atom_beyond_those_A": 2.66, "Voronoi_volume_A3": 11.5}, "top_over_its_two_ends_eV": {"r²SCAN": [0.46, 0.46]}, "top_over_the_lowest_form_eV": {"r²SCAN": 1.15}}], "lowest_route_in_any_direction": {"hops_in_a_repeat": 2, "repeat_A": 3.34, "highest_hop": 1, "migration_barrier_eV": {"r²SCAN": 1.15, "PBEsol": 1.13, "RPBE": 1.05}}}], "at_the_boundary": [{"defect": "the Si interstitial", "searched": {"PET-MAD": {"starts": 261, "forms": 32, "paths": 1074}, "r²SCAN": {"forms": 11, "paths": 5, "further_tops_looked_at": 27}}, "forms": [{"form": "A", "atoms_between_sites": ["Si"], "Si_atom_farthest_off_a_site": {"height_A": 0.0, "neighbours_A": {"Ni": [2.12, 2.12, 2.27, 2.27, 2.51], "Si": [2.46, 2.46, 2.58, 2.58]}, "next_atom_beyond_those_A": 3.15, "Voronoi_volume_A3": 11.0, "from_the_nearest_Si_site_A": 2.32}, "host_atoms_well_off_their_sites": 1, "over_the_lowest_form_eV": {"r²SCAN": 0.0}}, {"form": "B", "antisites": ["Si on Ni"], "atoms_between_sites": ["Ni"], "Si_atom_farthest_off_a_site": {"height_A": 0.0, "neighbours_A": {"Ni": [2.23, 2.29, 2.3], "Si": [2.38, 2.38, 2.47, 2.47]}, "next_atom_beyond_those_A": 3.06, "Voronoi_volume_A3": 12.6, "from_the_nearest_Si_site_A": 2.12}, "host_atoms_well_off_their_sites": 2, "over_the_lowest_form_eV": {"r²SCAN": 0.16}}, {"form": "C", "atoms_between_sites": ["Ni", "Si"], "Si_atom_farthest_off_a_site": {"height_A": 0.36, "neighbours_A": {"Ni": [2.22, 2.24, 2.26, 2.47, 2.58], "Si": [2.42, 2.45, 2.74, 2.76]}, "next_atom_beyond_those_A": 3.13, "Voronoi_volume_A3": 12.9, "from_the_nearest_Si_site_A": 2.27}, "host_atoms_well_off_their_sites": 2, "over_the_lowest_form_eV": {"r²SCAN": 0.48}}, {"form": "D", "atoms_between_sites": ["Ni", "Si"], "Si_atom_farthest_off_a_site": {"height_A": 0.84, "neighbours_A": {"Ni": [2.3, 2.35, 2.37, 2.5], "Si": [2.49, 2.53, 2.78, 2.86]}, "next_atom_beyond_those_A": 3.04, "Voronoi_volume_A3": 14.0, "from_the_nearest_Si_site_A": 2.33}, "host_atoms_well_off_their_sites": 2, "over_the_lowest_form_eV": {"r²SCAN": 0.52}}, {"form": "E", "antisites": ["Si on Ni"], "atoms_between_sites": ["Ni"], "Si_atom_farthest_off_a_site": {"height_A": 1.39, "neighbours_A": {"Ni": [2.26, 2.49, 2.49, 2.71, 2.76, 3.0], "Si": [2.44, 2.47, 2.59, 2.62, 2.89]}, "next_atom_beyond_those_A": 3.42, "Voronoi_volume_A3": 13.3, "from_the_nearest_Si_site_A": 2.22}, "host_atoms_well_off_their_sites": 2, "over_the_lowest_form_eV": {"r²SCAN": 0.56}}, {"form": "F", "atoms_between_sites": ["Si"], "Si_atom_farthest_off_a_site": {"height_A": 0.0, "neighbours_A": {"Ni": [2.29, 2.35, 2.35, 2.36, 2.36, 2.5], "Si": [2.31, 2.31, 2.31, 2.31]}, "next_atom_beyond_those_A": 3.81, "Voronoi_volume_A3": 9.9, "from_the_nearest_Si_site_A": 1.82}, "host_atoms_well_off_their_sites": 1, "over_the_lowest_form_eV": {"r²SCAN": 0.86}}, {"form": "G", "atoms_between_sites": ["Si"], "Si_atom_farthest_off_a_site": {"height_A": 0.0, "neighbours_A": {"Ni": [2.28, 2.3, 2.3, 2.31, 2.59, 2.59], "Si": [2.33, 2.33, 2.33, 2.34]}, "next_atom_beyond_those_A": 3.37, "Voronoi_volume_A3": 10.2, "from_the_nearest_Si_site_A": 2.04}, "host_atoms_well_off_their_sites": 1, "over_the_lowest_form_eV": {"r²SCAN": 0.93}}, {"form": "H", "atoms_between_sites": ["Ni", "Si"], "Si_atom_farthest_off_a_site": {"height_A": 1.0, "neighbours_A": {"Ni": [2.08, 2.31, 2.38, 2.58], "Si": [2.27, 2.27, 2.48]}, "next_atom_beyond_those_A": 3.01, "Voronoi_volume_A3": 12.4, "from_the_nearest_Si_site_A": 1.75}, "host_atoms_well_off_their_sites": 2, "over_the_lowest_form_eV": {"r²SCAN": 1.4}}, {"form": "I", "atoms_between_sites": ["Si", "Si"], "Si_atom_farthest_off_a_site": {"height_A": 2.05, "neighbours_A": {"Ni": [2.22, 2.26, 2.29, 2.41, 2.44, 2.53], "Si": [2.28, 2.29, 2.38, 2.56]}, "next_atom_beyond_those_A": 3.54, "Voronoi_volume_A3": 10.2, "from_the_nearest_Si_site_A": 1.58}, "host_atoms_well_off_their_sites": 2, "over_the_lowest_form_eV": {"r²SCAN": 1.51}}], "main_hops": [{"hop": 1, "between_forms": ["A", "I"], "atoms_that_move_A": [["Si", 1.44], ["Si", 1.33]], "Si_at_the_top": {"height_A": 1.96, "neighbours_A": {"Ni": [2.2, 2.24, 2.24, 2.59, 2.68, 2.73], "Si": [2.29, 2.31, 2.44, 2.53]}, "next_atom_beyond_those_A": 3.3, "Voronoi_volume_A3": 11.0}, "top_over_its_two_ends_eV": {"r²SCAN": [1.53, 0.02]}, "top_over_the_lowest_form_eV": {"r²SCAN": 1.53}}, {"hop": 2, "between_forms": ["A", "I"], "atoms_that_move_A": [["Si", 2.5], ["Si", 1.86], ["Si", 1.06]], "Si_at_the_top": {"height_A": 0.75, "neighbours_A": {"Ni": [2.15, 2.19, 2.33, 2.43], "Si": [2.33, 2.36]}, "next_atom_beyond_those_A": 2.74, "Voronoi_volume_A3": 12.8}, "top_over_its_two_ends_eV": {"r²SCAN": [1.61, 0.09]}, "top_over_the_lowest_form_eV": {"r²SCAN": 1.61}}, {"hop": 3, "between_forms": ["H", "I"], "atoms_that_move_A": [["Si", 1.46], ["Si", 1.35], ["Si", 1.03], ["Ni", 0.86]], "Si_at_the_top": {"height_A": 1.87, "neighbours_A": {"Ni": [2.19, 2.23, 2.26, 2.29, 2.84, 2.86], "Si": [2.37, 2.4, 2.5, 2.52]}, "next_atom_beyond_those_A": 3.26, "Voronoi_volume_A3": 11.0}, "top_over_its_two_ends_eV": {"r²SCAN": [0.37, 0.26]}, "top_over_the_lowest_form_eV": {"r²SCAN": 1.77}}, {"hop": 4, "between_forms": ["I", "F"], "atoms_that_move_A": [["Si", 2.05], ["Si", 1.87], ["Si", 1.07]], "Si_at_the_top": {"height_A": 2.22, "neighbours_A": {"Ni": [2.26, 2.29, 2.29, 2.3, 2.3, 2.55], "Si": [2.35, 2.36, 2.38, 2.41]}, "next_atom_beyond_those_A": 3.07, "Voronoi_volume_A3": 9.9}, "top_over_its_two_ends_eV": {"r²SCAN": [0.26, 0.91]}, "top_over_the_lowest_form_eV": {"r²SCAN": 1.77}}, {"hop": 5, "between_forms": ["H", "F"], "atoms_that_move_A": [["Si", 2.93], ["Ni", 1.13]], "Si_at_the_top": {"height_A": 0.82, "neighbours_A": {"Ni": [2.11, 2.14, 2.39], "Si": [2.31, 2.52]}, "next_atom_beyond_those_A": 2.7, "Voronoi_volume_A3": 12.6}, "top_over_its_two_ends_eV": {"r²SCAN": [0.47, 1.0]}, "top_over_the_lowest_form_eV": {"r²SCAN": 1.86}}], "lowest_route_along_[1-10]": {"hops_in_a_repeat": 2, "repeat_A": {"[1-10]": 6.11, "normal to [1-10]": 0.0}, "highest_hop": 2, "migration_barrier_eV": {"r²SCAN": 1.61, "PBEsol": 1.68, "RPBE": 1.48}}, "lowest_route_along_the_normal_to_[1-10]": {"hops_in_a_repeat": 3, "repeat_A": {"[1-10]": 1.83, "normal to [1-10]": 6.23}, "highest_hop": 5, "migration_barrier_eV": {"r²SCAN": 1.86, "PBEsol": 1.77, "RPBE": 1.65}}}], "result": {"in the perfect crystal": {"migration_barrier_eV": {"r²SCAN": 1.15, "PBEsol": 1.13, "RPBE": 1.05}}, "along [1-10]": {"migration_barrier_eV": {"r²SCAN": 1.61, "PBEsol": 1.68, "RPBE": 1.48}}, "along the normal to [1-10]": {"migration_barrier_eV": {"r²SCAN": 1.86, "PBEsol": 1.77, "RPBE": 1.65}}, "segregation_energy_eV_negative_if_bound": {"r²SCAN": -2.01, "PBEsol": -2.04, "RPBE": -1.74}, "easiest_top_over_the_lowest_state_in_the_perfect_crystal_eV": {"r²SCAN": -0.4, "PBEsol": -0.35, "RPBE": -0.26}, "easiest_direction_less_the_perfect_crystal_eV": {"r²SCAN": 0.46, "PBEsol": 0.55, "RPBE": 0.43}, "agreement": "The methods agree on the sign. In r²SCAN, PBEsol and RPBE the migration barrier is higher along the boundary. They span 0.12 eV, or 22% of the largest.", "with_the_segregation_energy_counted": {"about": "That difference plus the segregation energy is the change in the activation energy of the flux that this defect carries, while it's dilute and in equilibrium with the perfect crystal. A strongly bound one soon fills its sites, and then gains less. Another defect may carry more.", "easiest_direction_less_the_perfect_crystal_eV": {"r²SCAN": -1.55, "PBEsol": -1.49, "RPBE": -1.31}, "agreement": "The methods agree on the sign. In r²SCAN, PBEsol and RPBE that flux has a lower activation energy along the boundary. They span 0.24 eV, or 15% of the largest."}, "log10_rates": {"about": "The common logarithm of (kT/h) exp(−E/kT), per second, with that migration barrier as E. The prefactor is assumed, and entropies and correlation are left out, so it may be off by a few powers of ten. It's for a defect that is already there.", "at_100_C": {"easiest direction": {"r²SCAN": -8.9, "PBEsol": -9.8, "RPBE": -7.1, "spread": 2.7}, "perfect crystal": {"r²SCAN": -2.6, "PBEsol": -2.4, "RPBE": -1.3, "spread": 1.3}}, "at_400_C": {"easiest direction": {"r²SCAN": 1.1, "PBEsol": 0.6, "RPBE": 2.1, "spread": 1.5}, "perfect crystal": {"r²SCAN": 4.5, "PBEsol": 4.7, "RPBE": 5.3, "spread": 0.8}}}}, "structures": {"of": "the Si interstitial, at the boundary, relaxed in r²SCAN", "cell_A": [[10.3848, 6.2326, 0.0], [-7.9396, 6.2326, 0.0], [0.0, 0.0, 25.4229]], "boundary_at_z_A": 12.71, "symbols": "Ni Ni Ni Ni Ni Ni Ni Ni Ni Ni Ni Ni Ni Ni Ni Ni Ni Ni Si Si Si Si Si Si Si Si Si Si Si Si Si Si Si Si Si Si Si Si Si Si Si Si Ni Ni Ni Ni Ni Ni Ni Ni Ni Ni Ni Ni Ni Ni Ni Ni Ni Ni Ni Ni Ni Ni Ni Ni Ni Ni Ni Ni Ni Ni Ni Ni Ni Ni Ni Ni Ni Ni Ni Ni Ni Ni Ni Ni Ni Ni Ni Ni Ni Ni Ni Ni Ni Ni Ni Ni Ni Ni Ni Ni Ni Ni Ni Ni Ni Ni Ni Ni Ni Ni Ni Ni Ni Ni Ni Ni Ni Ni Ni Ni Ni Ni Ni Ni Ni Ni Ni Ni Ni Ni Ni Ni Ni Ni Ni Ni Ni Ni Ni Ni Ni Ni Si Si Si Si Si Si Si Si Si Si Si Si Si Si Si Si Si Si Si Si Si Si Si Si Si Si Si Si Si Si Si Si Si Si Si Si Si Si Si Si Si Si Si Si Si Si Si Si Si Si Si Si Si Si Si Si Si Si Si Si Si Si Si Si Si Si Si Si Si Si Si Si Si Si Si Si Si Si Si Si Si Si Si Si Si Si Si Si Si Si Si Si Si Si Si Si Si", "lowest_form_A": [[-0.79, 5.01, 0.0], [0.1, 1.31, 0.0], [2.18, 2.55, 1.3], [1.4, 5.04, 1.55], [1.4, 5.04, 23.87], [2.18, 2.55, 24.12], [-2.62, 11.25, 0.0], [-1.73, 7.55, 0.0], [0.35, 8.78, 1.3], [-0.43, 11.27, 1.55], [-0.43, 11.27, 23.87], [0.35, 8.78, 24.12], [3.48, 11.25, 0.0], [4.38, 7.55, 0.0], [6.46, 8.78, 1.3], [5.68, 11.27, 1.55], [5.68, 11.27, 23.87], [6.46, 8.78, 24.12], [3.91, 1.01, 1.13], [-0.04, 3.24, 1.3], [3.63, 4.26, 1.33], [1.5, 0.35, 1.65], [1.5, 0.35, 23.77], [3.63, 4.26, 24.09], [-0.04, 3.24, 24.12], [3.91, 1.01, 24.29], [2.08, 7.24, 1.13], [-1.87, 9.48, 1.3], [1.79, 10.5, 1.33], [-0.33, 6.58, 1.65], [-0.33, 6.58, 23.77], [1.79, 10.5, 24.09], [-1.87, 9.48, 24.12], [2.08, 7.24, 24.29], [8.19, 7.24, 1.13], [4.24, 9.48, 1.3], [7.9, 10.5, 1.33], [5.78, 6.58, 1.65], [5.78, 6.58, 23.77], [7.9, 10.5, 24.09], [4.24, 9.48, 24.12], [8.19, 7.24, 24.29], [5.39, 0.02, 2.48], [4.42, 2.52, 2.75], [0.43, 3.7, 3.65], [1.42, 0.0, 3.98], [3.56, 1.24, 4.96], [2.57, 3.74, 5.21], [-1.4, 4.97, 6.17], [5.68, 1.27, 6.53], [1.72, 2.5, 7.4], [0.74, 4.98, 7.7], [2.88, 6.22, 8.68], [3.9, 2.53, 8.93], [-0.12, 3.7, 9.95], [-1.07, 6.21, 10.19], [3.06, 1.1, 10.82], [2.09, 3.68, 11.36], [4.97, 1.27, 12.71], [4.17, 4.89, 12.71], [2.09, 3.69, 14.06], [3.05, 1.1, 14.6], [-1.07, 6.21, 15.23], [-0.12, 3.7, 15.48], [3.9, 2.53, 16.49], [2.88, 6.22, 16.74], [0.74, 4.98, 17.72], [1.72, 2.5, 18.02], [5.68, 1.27, 18.89], [-1.4, 4.97, 19.26], [2.57, 3.74, 20.22], [3.56, 1.24, 20.46], [1.42, 0.0, 21.44], [0.43, 3.7, 21.78], [4.42, 2.52, 22.67], [5.39, 0.01, 22.94], [3.56, 6.25, 2.47], [2.58, 8.76, 2.75], [-1.4, 9.93, 3.66], [-0.41, 6.24, 4.0], [1.72, 7.48, 4.98], [0.75, 9.97, 5.22], [-3.22, 11.21, 6.14], [3.86, 7.49, 6.52], [-0.1, 8.72, 7.45], [-1.08, 11.21, 7.7], [1.04, 12.44, 8.68], [2.05, 8.76, 9.03], [-1.91, 9.94, 9.9], [-2.92, 12.44, 10.2], [1.05, 7.42, 11.14], [0.27, 9.9, 11.41], [3.24, 7.43, 12.71], [2.34, 11.14, 12.71], [0.27, 9.9, 14.02], [1.05, 7.42, 14.28], [-2.92, 12.44, 15.22], [-1.91, 9.94, 15.52], [2.04, 8.76, 16.4], [1.04, 12.44, 16.74], [-1.08, 11.21, 17.72], [-0.1, 8.72, 17.97], [3.86, 7.49, 18.9], [-3.22, 11.21, 19.28], [0.75, 9.97, 20.2], [1.72, 7.48, 20.44], [-0.41, 6.24, 21.43], [-1.4, 9.93, 21.76], [2.58, 8.76, 22.67], [3.56, 6.25, 22.95], [9.66, 6.25, 2.48], [8.69, 8.76, 2.75], [4.71, 9.92, 3.66], [5.7, 6.24, 3.99], [7.84, 7.48, 4.98], [6.85, 9.97, 5.24], [2.88, 11.18, 6.14], [9.96, 7.5, 6.5], [6.0, 8.71, 7.45], [5.02, 11.18, 7.67], [7.13, 12.46, 8.73], [8.15, 8.76, 9.02], [4.15, 9.93, 9.95], [3.2, 12.43, 10.12], [7.16, 7.4, 11.14], [6.37, 9.9, 11.4], [9.34, 7.44, 12.71], [8.47, 11.15, 12.71], [6.37, 9.9, 14.02], [7.16, 7.4, 14.28], [3.2, 12.42, 15.3], [4.15, 9.93, 15.47], [8.15, 8.76, 16.4], [7.13, 12.46, 16.69], [5.02, 11.18, 17.75], [6.0, 8.71, 17.97], [9.96, 7.5, 18.92], [2.88, 11.18, 19.28], [6.84, 9.97, 20.19], [7.84, 7.48, 20.44], [5.7, 6.24, 21.43], [4.71, 9.92, 21.76], [8.69, 8.76, 22.67], [9.66, 6.25, 22.95], [2.14, 2.17, 3.49], [1.82, 5.49, 3.8], [4.29, 4.5, 3.87], [-0.3, 1.54, 4.22], [0.3, 3.45, 5.92], [1.82, 0.49, 6.25], [2.46, 5.72, 6.38], [3.99, 2.82, 6.69], [4.61, 4.7, 8.42], [0.01, 1.74, 8.77], [2.43, 0.75, 8.7], [2.17, 4.04, 9.15], [2.8, 5.89, 11.02], [0.56, 1.92, 11.26], [4.36, 3.06, 11.28], [0.37, 5.24, 11.58], [0.37, 5.24, 13.84], [4.36, 3.06, 14.14], [0.56, 1.92, 14.16], [2.8, 5.89, 14.4], [2.17, 4.04, 16.27], [2.43, 0.75, 16.72], [0.01, 1.74, 16.66], [4.61, 4.7, 17.0], [3.99, 2.82, 18.74], [2.46, 5.73, 19.05], [1.82, 0.49, 19.17], [0.3, 3.45, 19.5], [-0.3, 1.54, 21.2], [4.29, 4.5, 21.56], [1.82, 5.48, 21.63], [2.14, 2.17, 21.93], [0.31, 8.4, 3.5], [-0.01, 11.71, 3.8], [2.46, 10.73, 3.87], [-2.12, 7.77, 4.24], [-1.51, 9.67, 5.94], [-0.0, 6.73, 6.3], [0.64, 11.96, 6.37], [2.15, 9.02, 6.74], [2.76, 10.9, 8.42], [-1.8, 7.95, 8.8], [0.66, 6.98, 8.87], [0.34, 10.28, 9.2], [0.98, 12.11, 11.04], [-1.18, 8.18, 11.38], [2.49, 9.21, 11.41], [-1.46, 11.45, 11.58], [-1.46, 11.45, 13.85], [2.49, 9.21, 14.01], [-1.18, 8.18, 14.04], [0.98, 12.11, 14.38], [0.34, 10.28, 16.23], [0.66, 6.98, 16.55], [-1.8, 7.95, 16.62], [2.76, 10.9, 17.0], [2.15, 9.02, 18.69], [0.64, 11.96, 19.05], [-0.0, 6.73, 19.12], [-1.51, 9.67, 19.48], [-2.12, 7.77, 21.18], [2.46, 10.73, 21.55], [-0.01, 11.71, 21.62], [0.31, 8.4, 21.93], [6.42, 8.41, 3.5], [6.1, 11.7, 3.8], [8.56, 10.73, 3.88], [3.98, 7.76, 4.24], [4.59, 9.64, 5.94], [6.12, 6.73, 6.3], [6.75, 11.97, 6.38], [8.26, 9.03, 6.74], [8.86, 10.93, 8.45], [4.29, 7.96, 8.81], [6.76, 6.98, 8.89], [6.42, 10.26, 9.19], [7.15, 12.04, 11.04], [4.93, 8.18, 11.37], [8.58, 9.21, 11.4], [4.64, 11.47, 11.56], [4.64, 11.47, 13.86], [8.58, 9.21, 14.02], [4.93, 8.18, 14.05], [7.15, 12.04, 14.38], [6.42, 10.26, 16.23], [6.75, 6.98, 16.54], [4.29, 7.96, 16.61], [8.86, 10.93, 16.97], [8.26, 9.03, 18.68], [6.75, 11.97, 19.04], [6.12, 6.73, 19.12], [4.59, 9.64, 19.49], [3.98, 7.76, 21.19], [8.56, 10.73, 21.54], [6.1, 11.7, 21.62], [6.42, 8.41, 21.92], [2.54, 1.92, 12.71]], "top_of_the_easiest_route_A": [[-0.79, 5.01, 0.0], [0.1, 1.31, 0.0], [2.18, 2.55, 1.3], [1.4, 5.04, 1.55], [1.4, 5.04, 23.87], [2.18, 2.55, 24.12], [-2.62, 11.25, 0.0], [-1.73, 7.55, 0.0], [0.35, 8.78, 1.3], [-0.43, 11.27, 1.55], [-0.43, 11.27, 23.87], [0.35, 8.78, 24.12], [3.48, 11.25, 0.0], [4.38, 7.55, 0.0], [6.46, 8.78, 1.3], [5.68, 11.27, 1.55], [5.68, 11.27, 23.87], [6.46, 8.78, 24.12], [3.91, 1.01, 1.13], [-0.04, 3.24, 1.3], [3.63, 4.26, 1.33], [1.5, 0.35, 1.65], [1.5, 0.35, 23.77], [3.63, 4.26, 24.09], [-0.04, 3.24, 24.12], [3.91, 1.01, 24.29], [2.08, 7.24, 1.13], [-1.87, 9.48, 1.3], [1.79, 10.5, 1.33], [-0.33, 6.58, 1.65], [-0.33, 6.58, 23.77], [1.79, 10.5, 24.09], [-1.87, 9.48, 24.12], [2.08, 7.24, 24.29], [8.19, 7.24, 1.13], [4.24, 9.48, 1.3], [7.9, 10.5, 1.33], [5.78, 6.58, 1.65], [5.78, 6.58, 23.77], [7.9, 10.5, 24.09], [4.24, 9.48, 24.12], [8.19, 7.24, 24.29], [5.39, 0.01, 2.47], [4.41, 2.52, 2.74], [0.43, 3.69, 3.66], [1.42, -0.0, 3.99], [3.55, 1.23, 4.96], [2.56, 3.73, 5.21], [-1.4, 4.94, 6.14], [5.68, 1.23, 6.48], [1.71, 2.47, 7.45], [0.73, 4.96, 7.71], [2.87, 6.2, 8.68], [3.86, 2.5, 8.93], [-0.12, 3.67, 9.92], [-1.09, 6.14, 10.11], [2.89, 1.17, 11.08], [2.12, 3.68, 11.44], [5.11, 1.21, 12.59], [4.26, 5.04, 12.48], [1.88, 3.68, 14.03], [2.96, 1.17, 14.36], [-1.12, 6.34, 15.2], [-0.18, 3.7, 15.46], [3.88, 2.53, 16.49], [2.84, 6.23, 16.67], [0.74, 4.98, 17.72], [1.72, 2.51, 17.99], [5.68, 1.27, 18.96], [-1.4, 4.97, 19.25], [2.57, 3.76, 20.2], [3.56, 1.24, 20.46], [1.43, 0.02, 21.43], [0.43, 3.7, 21.77], [4.41, 2.53, 22.68], [5.39, 0.02, 22.95], [3.56, 6.25, 2.48], [2.58, 8.75, 2.75], [-1.4, 9.92, 3.65], [-0.41, 6.23, 3.99], [1.72, 7.47, 4.98], [0.74, 9.96, 5.23], [-3.22, 11.18, 6.13], [3.85, 7.48, 6.52], [-0.1, 8.71, 7.44], [-1.08, 11.19, 7.7], [1.04, 12.42, 8.7], [2.04, 8.74, 9.02], [-1.93, 9.94, 9.84], [-2.94, 12.43, 10.18], [0.98, 7.41, 11.2], [0.22, 9.86, 11.46], [3.22, 7.44, 12.7], [2.33, 11.12, 12.71], [0.28, 9.93, 14.08], [1.2, 7.37, 14.43], [-2.91, 12.43, 15.23], [-1.94, 9.97, 15.58], [2.06, 8.78, 16.43], [1.04, 12.46, 16.75], [-1.08, 11.24, 17.75], [-0.03, 8.76, 18.09], [3.86, 7.5, 18.89], [-3.22, 11.22, 19.27], [0.76, 9.99, 20.22], [1.73, 7.49, 20.44], [-0.41, 6.24, 21.44], [-1.39, 9.94, 21.8], [2.59, 8.76, 22.67], [3.56, 6.25, 22.94], [9.66, 6.24, 2.48], [8.69, 8.75, 2.75], [4.7, 9.91, 3.65], [5.7, 6.23, 3.99], [7.83, 7.46, 4.97], [6.85, 9.95, 5.21], [2.88, 11.18, 6.16], [9.96, 7.48, 6.53], [6.0, 8.7, 7.43], [5.01, 11.19, 7.7], [7.12, 12.4, 8.65], [8.14, 8.73, 9.01], [4.14, 9.91, 9.95], [3.17, 12.42, 10.22], [7.15, 7.39, 11.12], [6.37, 9.87, 11.38], [9.34, 7.42, 12.7], [8.45, 11.11, 12.6], [6.34, 9.84, 13.99], [7.14, 7.38, 14.25], [3.19, 12.44, 15.25], [4.16, 9.93, 15.49], [8.14, 8.78, 16.38], [7.15, 12.52, 16.62], [5.03, 11.22, 17.71], [6.01, 8.74, 17.96], [9.97, 7.51, 18.91], [2.9, 11.21, 19.28], [6.86, 9.98, 20.18], [7.84, 7.49, 20.45], [5.71, 6.25, 21.43], [4.71, 9.93, 21.76], [8.69, 8.76, 22.67], [9.67, 6.26, 22.95], [2.13, 2.16, 3.49], [1.82, 5.48, 3.8], [4.28, 4.49, 3.86], [-0.3, 1.53, 4.24], [0.31, 3.42, 5.95], [1.83, 0.48, 6.29], [2.46, 5.71, 6.37], [3.98, 2.78, 6.68], [4.58, 4.68, 8.39], [0.0, 1.7, 8.82], [2.45, 0.71, 8.86], [2.16, 4.03, 9.2], [2.74, 5.92, 11.0], [0.66, 1.96, 11.37], [4.33, 2.98, 11.15], [0.34, 5.18, 11.56], [0.29, 5.28, 13.84], [5.26, 1.77, 14.77], [0.59, 1.9, 14.08], [2.86, 5.78, 14.31], [2.14, 4.03, 16.22], [2.43, 0.77, 16.6], [-0.0, 1.75, 16.63], [4.57, 4.72, 16.99], [3.99, 2.81, 18.74], [2.47, 5.74, 19.02], [1.84, 0.51, 19.13], [0.31, 3.45, 19.49], [-0.29, 1.54, 21.19], [4.29, 4.51, 21.55], [1.83, 5.49, 21.62], [2.14, 2.18, 21.93], [0.31, 8.4, 3.5], [-0.0, 11.7, 3.8], [2.46, 10.72, 3.88], [-2.13, 7.76, 4.21], [-1.51, 9.65, 5.93], [0.0, 6.71, 6.3], [0.63, 11.95, 6.38], [2.15, 9.01, 6.74], [2.76, 10.91, 8.45], [-1.84, 7.92, 8.7], [0.65, 6.97, 8.87], [0.34, 10.26, 9.21], [0.94, 12.07, 11.05], [-1.25, 8.16, 11.09], [2.48, 9.2, 11.4], [-1.46, 11.44, 11.54], [-1.49, 11.39, 13.84], [2.51, 9.22, 14.04], [-0.58, 8.04, 13.32], [0.96, 12.11, 14.4], [0.32, 10.29, 16.27], [0.62, 7.01, 16.61], [-1.71, 8.04, 16.86], [2.76, 10.93, 17.0], [2.2, 9.06, 18.71], [0.64, 11.97, 19.06], [0.01, 6.71, 19.14], [-1.51, 9.7, 19.53], [-2.12, 7.78, 21.22], [2.47, 10.74, 21.56], [0.0, 11.72, 21.63], [0.32, 8.41, 21.93], [6.42, 8.39, 3.49], [6.1, 11.7, 3.79], [8.56, 10.72, 3.87], [3.98, 7.76, 4.24], [4.59, 9.65, 5.94], [6.11, 6.71, 6.3], [6.72, 11.93, 6.35], [8.25, 9.0, 6.72], [8.85, 10.87, 8.41], [4.28, 7.95, 8.8], [6.74, 6.95, 8.87], [6.41, 10.24, 9.18], [7.06, 12.07, 10.98], [4.92, 8.16, 11.37], [8.6, 9.16, 11.37], [4.65, 11.44, 11.58], [4.6, 11.44, 13.84], [8.56, 9.19, 13.98], [4.9, 8.15, 14.06], [7.05, 11.95, 14.24], [6.43, 10.3, 16.21], [6.76, 6.98, 16.53], [4.3, 7.95, 16.61], [8.86, 10.97, 16.94], [8.26, 9.04, 18.67], [6.74, 11.96, 19.02], [6.12, 6.75, 19.12], [4.61, 9.68, 19.47], [3.98, 7.77, 21.18], [8.57, 10.73, 21.54], [6.11, 11.71, 21.62], [6.42, 8.41, 21.93], [3.88, 3.11, 13.46]]}, "notes_on_the_results": {"doubts": ["For the Si interstitial, in the perfect crystal: its lowest form has an atom on another element's site, and might come apart."]}, "run_times": ["search for forms and paths on the learned potential PET-MAD (241 atoms): 16,189 s on 16 vCPUs (AMD EPYC).", "r²SCAN relaxations of forms, paths and saddles in the DFT code, 24 runs (241 atoms): 159 to 6,845 s each on 16 vCPUs (AMD EPYC, AMD EPYC 9755, Intel Xeon).", "search for forms and paths on the learned potential PET-MAD, 9 runs (97 to 241 atoms): 4 to 4,190 s each on 8 vCPUs (AMD EPYC, Intel Xeon).", "r²SCAN single point, with a search for lower electronic states, in the DFT code, 14 runs (241 atoms): 58 to 70 s each on one H100.", "PBEsol stresses of the perfect crystal, for its lattice, in the DFT code (8 atoms): 54 s on 16 vCPUs (AMD EPYC).", "PBEsol single point, with a search for lower electronic states, in the DFT code, 3 runs (241 atoms): 30 to 35 s each on one H100.", "RPBE stresses of the perfect crystal, for its lattice, in the DFT code (8 atoms): 49 s on 16 vCPUs (AMD EPYC).", "RPBE single point, with a search for lower electronic states, in the DFT code, 3 runs (241 atoms): 32 to 36 s each on one H100.", "r²SCAN single point, with a search for lower electronic states, in the DFT code (240 atoms): 58 s on one H200.", "PBEsol single point, with a search for lower electronic states, in the DFT code (240 atoms): 27 s on one H200.", "RPBE single point, with a search for lower electronic states, in the DFT code (240 atoms): 39 s on one H200.", "r²SCAN relaxations of forms, paths and saddles in the DFT code, 6 runs (97 atoms): 355 to 2,135 s each on 8 vCPUs (AMD EPYC, Intel Xeon).", "r²SCAN single point, with a search for lower electronic states, in the DFT code, 6 runs (96 to 97 atoms): 344 to 547 s each on 8 vCPUs (AMD EPYC).", "PBEsol single point, with a search for lower electronic states, in the DFT code, 3 runs (96 to 97 atoms): 172 to 302 s each on 8 vCPUs (AMD EPYC).", "RPBE single point, with a search for lower electronic states, in the DFT code, 3 runs (96 to 97 atoms): 156 to 250 s each on 8 vCPUs (AMD EPYC)."]}